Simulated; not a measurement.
{"formula": "Ba4HfRu3O12", "space_group": "R-3m", "property": "effective masses", "method": {"name": "r²SCAN without spin–orbit coupling or phonons, as the bare bands' conductivity masses, averaged over each edge's carriers at 300 K", "program": "The DFT code and BoltzTraP2 26.3.1", "known_error": "We have no test on magnets or on bands as narrow as its electrons' and holes', whose masses depend strongly on the functional, and whose real carriers often hop as small polarons."}, "notes": ["A carrier's mass is the harmonic mean over directions.", "The distance to the next band is the least at one k-point, among the states within 0.1 eV of the edge.", "The masses are averaged over magnetic domains.", "The moments are held in their order, which a real crystal may have lost at 300 K. Another order, even of nearly the same energy, can halve or double a heavy mass.", "The remaining notes are on the crystal's structure and ground state.", "The magnetic orders were compared without spin–orbit coupling, which is strong on Ru, and can change which is lowest.", "r²SCAN can choose the wrong magnetic order, or give one to a crystal that really has none."], "caution": "Some of these results are doubtful; see the notes after them.", "structure": {"cell": {"a": 5.8, "c": 28.844}, "sites": [["Ba", "6c", 0, 0, 0.1288], ["Ba", "6c", 0, 0, 0.2867], ["Hf", "3a", 0, 0, 0], ["Ru", "3b", 0, 0, 0.5], ["Ru", "6c", 0, 0, 0.4125], ["O", "18h", 0.1553, 0.8447, 0.4555], ["O", "18h", 0.1641, 0.8359, 0.6259]], "relaxed_in": "r²SCAN", "starting_structure": "a guess, made by putting other elements into another crystal's structure, and relaxing or resizing it with learned potentials"}, "values": {"electron_mass_mₑ": 4.5, "electron_masses_by_direction_mₑ": {"in the ab plane": 3.3, "along c": 15}, "electron_density_of_states_mass_mₑ": 5.8, "effective_density_of_conduction_states_at_300_K_per_cm3": 3.5e+20, "distance_to_the_next_conduction_band_of_its_spin_eV": 0.0, "hole_mass_mₑ": 8.2, "hole_masses_by_direction_mₑ": {"in the ab plane": 9.3, "along c": 6.5}, "hole_density_of_states_mass_mₑ": 8.9, "effective_density_of_valence_states_at_300_K_per_cm3": 6.6e+20, "distance_to_the_next_valence_band_of_its_spin_eV": 0.0}, "ground_state": {"method": "r²SCAN", "program": "dft", "energy_above_hull_meV_per_atom": 0, "magnetic_order": "antiferromagnetic", "kind_of_order_is_decided_in_this_method": false}, "notes_on_the_results": {"notes": ["Two bands of one spin meet at the valence top.", "The gap of these bands, 0.34 eV, is well under HSE06's, 1.35, but HSE06 can overstate the gaps of such compounds, so either may be the nearer.", "The real crystal may be a metal, without these band edges.", "The magnetic cell is twice as large as the crystal's primitive cell. That folds the bands, so the next band can be the same one, brought from another wavevector.", "The remaining notes are on the crystal's structure and ground state.", "The magnetic order is undecided, since the states that were compared may fill their orbitals differently.", "Without a U, the gap in r²SCAN of a compound with moments on an open d shell can be several times too narrow."]}, "run_times": {"this_property": ["r²SCAN single point with band energies, 6 runs (40 atoms, 196 k-points, spin-polarised): from 98 s (bands at 33 k-points) to 4.5 min (bands at 320 k-points) on 16 vCPUs (AMD EPYC), summing to 20 min.", "BoltzTraP2, band interpolation and Boltzmann transport (40 atoms, 20 bands, 376 irreducible k-points): 8 s on 4 vCPUs (AMD EPYC).", "Together these used 5.3 vCPU-hours."]}}